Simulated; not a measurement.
{"formula": "Cu4PbP10", "space_group": "R3m", "property": "effective masses", "method": {"name": "r²SCAN without spin–orbit coupling or phonons, as the bare bands' conductivity masses, averaged over each edge's carriers at 300 K", "program": "The DFT code and BoltzTraP2 26.3.1", "known_error": "In our tests against HSE06 with spin–orbit coupling, r²SCAN's mean masses were 8% off for the electrons of 12 semiconductors and 13% off for the holes of nine, which were mostly too light."}, "notes": ["A carrier's mass is the harmonic mean over directions.", "The distance to the next band is the least at one k-point, among the states within 0.1 eV of the edge.", "Spin–orbit coupling on its heavy atoms can change the masses markedly.", "Coordinates of k are in the reciprocal axes of the conventional cell."], "values": {"electron_mass_mₑ": 0.25, "electron_masses_by_direction_mₑ": {"in the ab plane": 0.26, "along c": 0.23}, "electron_density_of_states_mass_mₑ": 0.24, "effective_density_of_conduction_states_at_300_K_per_cm3": 2.9e+18, "conduction_bottom_at": "zone-boundary point k = (0, 0, 1.5)", "distance_to_the_next_conduction_band_eV": 0.93, "hole_mass_mₑ": 0.6, "hole_density_of_states_mass_mₑ": 0.56, "effective_density_of_valence_states_at_300_K_per_cm3": 1e+19, "valence_top_at": "Γ", "distance_to_the_next_valence_band_eV": 0.03}, "structure": {"cell": {"a": 7.345, "c": 17.881}, "sites": [["Cu", "3a", 0, 0, 0], ["Cu", "9b", 0.1466, 0.8534, 0.2115], ["Pb", "3a", 0, 0, 0.4371], ["P", "3a", 0, 0, 0.8729], ["P", "9b", 0.1615, 0.8385, 0.8307], ["P", "9b", 0.1638, 0.8362, 0.7082], ["P", "9b", 0.171, 0.829, 0.3343]], "relaxed_in": "r²SCAN", "starting_structure": "a guess, made by putting other elements into another crystal's structure, and relaxing or resizing it with learned potentials"}, "ground_state": {"method": "r²SCAN", "program": "dft", "energy_above_hull_meV_per_atom": 0, "magnetic_order": "none"}, "notes_on_the_results": {"notes": ["The remaining notes are on the crystal's structure and ground state.", "At its size, the gap in r²SCAN is typically 20 to 40% too narrow, by our tests, and can be under half the real one."]}, "run_times": {"this_property": ["r²SCAN single point with band energies (15 atoms, 108 k-points, bands at 32 k-points): 36 s on 4 vCPUs (Intel Xeon).", "r²SCAN single point with band energies, 5 runs (15 atoms, 108 k-points): from 19 s (bands at 199 k-points) to 42 s (bands at 252 k-points) on 16 vCPUs (Intel Xeon), summing to 2.7 min.", "BoltzTraP2, band interpolation and Boltzmann transport (15 atoms, 7 bands, 615 irreducible k-points): 20 s on 4 vCPUs (AMD EPYC).", "Together these used 47 vCPU-minutes."]}}